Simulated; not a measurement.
{"conductor": "Zn (hcp)", "grain_boundary": "asymmetric 56° boundary (-1 -4 5 10)/(-7 5 2 4)", "method": "A search on learned potentials, whose proposals DFT was to relax.", "no_result": "In no trial of the search, on learned potentials, did the boundary stay in place between two sound grains. So DFT had no structure to relax. This is a failure of the search, and says nothing of the real boundary.", "run_times": ["r²SCAN relaxation of the bulk, in the DFT code (2 atoms): 10 s on 16 vCPUs (AMD EPYC).", "r²SCAN relaxation of the two strained crystals, in the DFT code (2 atoms): 18 s on one H200.", "search for the boundary's low forms, on the learned potentials NEP89, PET-MAD-XS and PET-MAD, 2 runs: 2,452 to 2,796 s each on 32 vCPUs (AMD EPYC, Intel Xeon)."]}